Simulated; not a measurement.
{"capacitor": "A film of polar (Pca2₁) Hf₀.₅Zr₀.₅O₂ (001), 8 cation planes thick, at the polar bulk's lattice, between Mo(110) electrodes, polarised upwards, with one O vacancy between cation planes 6 and 7, on a site that is fourfold in the bulk", "model": "It's a periodic stack at 0 K, which starts as one domain with abrupt, coherent interfaces, though the search may move their outermost anions. One slab of the electrode joins the film's top to the next image's bottom, which shorts the capacitor. The cell's area is 79.2 Å², each plane has 6 of the film's cations, and the electrodes are strained onto it. The alloy is one ordered arrangement, with the same composition in every layer, so its gap can differ from a random alloy's. Unless a change is named, the film starts stoichiometric, with each face ending in half of a plane of O, one for each outermost cation. Polarisation is counted from the cubic fluorite's, with every O kept between its two planes of cations.", "method": "Plane-wave PAW DFT in VASP 6.6.1 at 520 eV, with 2 irreducible k-points, Gaussian smearing of 0.15 eV and no spin. For each face the learned potential PET-MAD proposed structures, from a basin-hopping search of the registry and the outermost atoms' places, at one orientation of the electrode. Where it found several low ones, they were ranked by three DFT steps each, in a film of 6 cation planes whose middle was held as in the bulk. The whole stack's atoms and its third cell vector were then relaxed in r²SCAN+rVV10, with PET-MAD proposing the steps. Every other method is a single point on that structure. In that relaxed stack PET-MAD tried 6 anions to take. After three DFT steps its best starts had -0.67 eV (where the defect left its sort of site), 0.42 eV, 0.26 eV (from the unrelaxed site), 0.42 eV and 0.00 eV (from the unrelaxed site) over the one that was relaxed in r²SCAN+rVV10, as a neutral cell. The defect repeats every 79 Å² (1.3×10¹⁴ cm⁻²), with its nearest image 5.2 Å away. A defect can trade electrons with the electrodes, and a charged one is then a sheet of charge, which can cost more than a dilute one would. The O goes to O₂ at 0 K, with no zero-point energy or correction of the molecule's binding. Where atoms took each other's sites, the defect is given where it ended. The emptied site is carried with the cation planes beside it. The bands' shifts are those of the electrostatic potential at the cations. A barrier is the distance from the Fermi level to the film's band edge, extrapolated to its outermost cations along the straight line of the electrostatic potential at its middle's atoms, whose slope is the field. In a polar (001) fluorite that line is fitted with a tail from each face, which falls to 31% a plane, so its field is the one that the middle would have without the faces' distortions. r²SCAN+rVV10's edges are those of a crystal that repeats the film's middle, on a Γ-centred mesh and without spin–orbit coupling. A layer's offset is null where it lacks a fifth or more of the bulk's anions.", "known_errors": "These energies have no measured values to be checked against. Faces of nearly the same energy can have very different barriers, and the search can miss a lower one. Between HfO₂, Hf₀.₅Zr₀.₅O₂ and ZrO₂ on one electrode, beyond the usual shift between those films, 30% of the barriers differed by over 0.25 eV (14% of their mean), and the worst by 2.5 eV, which can reverse the change on switching. So such a difference may come from the face that was found, and not from the film or electrode.", "numerical_checks": "The relaxation took 5 DFT points, and left a largest force of 0.021 eV/Å. A single point with spin ended with no moment over 0.05 µB.", "the_film's_bulk": {"lattice": "stress-free", "atoms_in_its_cell": 12, "that_cell's_r²SCAN+rVV10_edges_A": [5.245, 5.035, 5.057], "angles_deg": [90.0, 90.0, 90.0], "gaps_eV": {"r²SCAN+rVV10": 4.59, "PBEsol": 4.03, "LDA": 3.97, "RPBE": 4.14, "TASK": 5.33, "HSE06": 5.75}, "the_polar_phase's_r²SCAN+rVV10_polarisation_across_the_film_uC_per_cm2": 54.7, "its_PBEsol_optical_permittivity": 5.22}, "the_electrodes": {"crystal": "bcc Mo", "face": "Mo(110)", "r²SCAN+rVV10_bulk_a_b_c_A": [3.14, 3.14, 3.14], "principal_strains_to_fit_the_film_percent": [2.6, 0.7], "atomic_planes": 5, "atoms_in_its_first_plane": {"Mo": 11}}, "energy_to_make_it_eV": {"r²SCAN+rVV10": 6.29, "PBEsol": 5.78, "LDA": 6.26, "RPBE": 5.21, "the_methods_agree_in_sign": "yes", "PBEsol_on_a_finer_k-mesh": 5.79}, "without_the_defect": {"outcome": "It stays polar, with 98% of the bulk's polarisation across its middle.", "r²SCAN+rVV10_barriers_at_the_bottom_and_top_eV": {"for_electrons": [1.57, 1.49], "for_holes": [3.03, 3.11]}, "r²SCAN+rVV10_upward_field_MV_per_cm": -0.4}, "r²SCAN+rVV10_surroundings": {"the_emptied_site": {"height_above_the_bottom_cation_plane_A": 13.88, "its_nearest_atoms_before_A": "Hf 2.13; Hf 2.16; Zr 2.23; Zr 2.25; O 2.43; O 2.50; O 2.51; O 2.63", "and_after_A": "Zr 2.06; Hf 2.14; Hf 2.21; O 2.25; Zr 2.32; O 2.43; O 2.47; O 2.62"}, "electrons_that_the_electrode's_own_atoms_gain_at_the_bottom_and_top_by_Bader": [0.01, -0.02], "cation_planes_from_the_bottom": {"height_A": [0.0, 2.5, 5.04, 7.57, 10.1, 12.62, 15.13, 17.62], "cations'_offset_above_their_layer's_anions_A": [null, 0.26, 0.28, 0.28, 0.28, 0.28, 0.26, null], "that_offset_in_the_bulk_A": [0.29, 0.29, 0.29, 0.29, 0.29, 0.29, 0.29, 0.29], "states_at_the_Fermi_level_per_eV_and_cation": [0.098, 0.0059, 0.00033, 3e-05, 6.2e-05, 0.00089, 0.0078, 0.16], "cations'_mean_Bader_charge_e": [2.44, 2.67, 2.67, 2.67, 2.67, 2.59, 2.54, 2.28], "that_offset_without_the_defect_A": [null, 0.27, 0.28, 0.28, 0.29, 0.29, 0.28, null], "the_defect's_shift_of_the_bands_against_the_Fermi_level_eV": [-0.01, -0.03, -0.04, -0.06, -0.08, -0.03, 0.08, 0.02]}}, "r²SCAN+rVV10_structure": {"formula": "O95Hf24Zr24Mo55", "cell_A": [[5.245, 0.0, 0.0], [0.005, 15.105, 0.0], [1.463, 2.519, 31.65]], "only_these_atoms_are_printed": "those within 4.5 Å of the defect", "the_emptied_site_x_y_z_A": [1.3, 14.01, 13.88], "atoms_x_y_z_A": "Hf 5.10 15.04 10.08; Zr 2.47 12.69 10.14; O 3.29 0.89 10.67; O 0.69 1.66 10.74; O 0.70 11.68 10.79; O 4.03 13.67 11.31; O 1.36 14.05 11.45; Zr 2.83 0.02 12.54; Hf 0.20 2.66 12.60; Hf 0.12 12.65 12.60; O 4.69 0.86 13.14; O 2.00 1.72 13.19; O 1.87 11.72 13.19; O 3.90 13.74 13.77; O 4.38 11.15 13.78; Zr 2.51 12.72 14.91; Hf 5.06 15.03 15.05; Zr 2.41 2.61 15.16; O 3.25 0.79 15.54; O 0.62 1.65 15.59; O 1.26 11.39 15.83; O 1.34 13.97 16.13; O 4.01 13.60 16.38; Hf 0.30 12.51 17.33; Zr 2.76 15.04 17.52"}, "run_times": ["r²SCAN+rVV10 relaxation of the film's bulk crystal in VASP (12 atoms): 974 s on 32 vCPUs (AMD EPYC).", "r²SCAN+rVV10, PBEsol, LDA, RPBE, TASK band edges of the film's bulk crystal in VASP (12 atoms): 110 s on 32 vCPUs (AMD EPYC).", "HSE06 band edges of the film's bulk crystal in VASP (12 atoms): 2,856 s on 32 vCPUs (AMD EPYC).", "r²SCAN+rVV10 Berry phases and PBEsol optical permittivity of the film's bulk crystal in VASP (12 atoms): 1,084 s on 32 vCPUs (AMD EPYC).", "r²SCAN+rVV10 relaxation of an electrode's bulk crystal in VASP (2 atoms): 164 s on 16 vCPUs (AMD EPYC).", "r²SCAN+rVV10 relaxation and single points of a molecule in VASP (2 atoms): 313 s on 16 vCPUs (AMD EPYC).", "search for an interface's structure with the learned potential PET-MAD, 2 runs (127 atoms): 973 to 1,125 s each on 32 vCPUs (AMD EPYC).", "first relaxation of a capacitor with the learned potential PET-MAD, 8 runs (163 to 199 atoms): 22 to 30 s each on 8 vCPUs (AMD EPYC).", "r²SCAN+rVV10 relaxation of a capacitor in VASP, with steps from PET-MAD, 14 runs (163 to 199 atoms): 1,521 to 5,478 s each on 32 vCPUs (AMD EPYC, Intel Xeon).", "search for a defect's site with the learned potential PET-MAD, 2 runs (199 atoms): 155 to 157 s each on 32 vCPUs (AMD EPYC).", "r²SCAN+rVV10 single point of a capacitor in VASP, with Bader charges by critic2, 2 runs (198 to 199 atoms): 1,413 to 2,092 s each on 32 vCPUs (AMD EPYC, Intel Xeon).", "PBEsol, LDA, RPBE single points of a capacitor in VASP, 2 runs (198 to 199 atoms): 2,089 to 2,222 s each on 32 vCPUs (AMD EPYC).", "PBEsol single point of a capacitor in VASP, 2 runs (198 to 199 atoms): 1,332 to 1,596 s each on 32 vCPUs (AMD EPYC).", "r²SCAN+rVV10 single point of a capacitor with spin in VASP, 2 runs (198 to 199 atoms): 2,885 to 4,545 s each on 32 vCPUs (AMD EPYC).", "TASK single point of a capacitor in VASP (199 atoms): 3,344 s on 32 vCPUs (AMD EPYC).", "r²SCAN+rVV10 band edges and Berry phase of a crystal that repeats the film's middle in VASP (12 atoms): 83 s on 32 vCPUs (AMD EPYC)."]}